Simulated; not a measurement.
{"material": "I-42d CdSnP₂(110) on Pm-3m KMgH₃(110)", "family": "junctions of semiconductors and insulators", "design": {"substrate": "KMgH3", "film": "CdSnP2", "fit": 1}, "method": "One abrupt interface between two stoichiometric slabs in vacuum, at 0 K, with the film strained to the substrate. Indices are on the axes of each space group's standard setting. Each crystal was relaxed beforehand in r²SCAN+rVV10 in VASP. The learned potential PET-MAD ranked its faces and endings, and with D3 chose the arrangement, and but for magnetic metals and some other magnets set the film's thinning and inner displacements and each slab's far face, which DFT holds as they are. r²SCAN+rVV10 in our DFT code (PAW, 480 eV, dipole correction) relaxed up to 6 Å on each side of the interface, and the same atoms of each slab alone, for up to three pairs of endings. The values are those of the pair with the highest work of separation less the cost of its two cuts, which is the potential's less what the bare slabs gain in DFT. Band edges are those of the unstrained bulk crystals in HSE06, plus any spin–orbit shift from r²SCAN in VASP, lined up by the atoms' potentials in each slab's middle, and followed to the interface along any field there.", "check_against_measurements": {"summary": "The valence offsets were compared with published measurements on 103 pairs, whatever face was measured, and the conduction offsets on 40, many of them derived from measured gaps. They were 0.91 and 0.93 eV off (root mean square). Half of the valence offsets were within 0.38 eV, but 19 missed by over 1 eV, and the worst by 3.9 eV. Sorted afterwards, those with a face that is said to be made neutral by a partly filled plane, or with a warning of a field, did no better than predicting no change, and those with a gap of over 6 eV were about 1.2 eV off. The work and the dipole are unchecked. About a fifth of the library was added after this comparison: most of its magnets, ordered alloys and semimetals, every crystal of over 24 atoms, and those with Pr, Nd or a noble gas.", "properties": {"valence offset": {"bar": "missed, with a mean error in a change of 0.92 eV, against a bar of 0.35 and 1.76 for predicting no change", "least_change_taken_as_resolved": "0.95 eV"}, "conduction offset": {"bar": "missed, with a mean error in a change of 0.70 eV, against a bar of 0.35 and 1.42 for predicting no change", "least_change_taken_as_resolved": "0.95 eV"}}}, "known_limit": "Our DFT code often warns that a k-mesh, which is shifted off Γ, lacks the crystal's symmetry. For 107 bulk crystals with that warning, the HSE06 gaps were within 0.1 eV of VASP's. Its effect on the slabs is untested.", "warnings": ["Nothing tests how far the two crystals would react in time, or whether this interface could be grown. Other faces, endings or oxygen contents can give very different values."], "caution": "Some of these results are doubtful; see the notes after them.", "substrate": {"formula": "KMgH3", "space_group": "Pm-3m", "lattice_lengths_A": [3.974, 3.974, 3.974], "face": "(110)", "cells_in_the_ending": 1, "outer_planes_before_relaxing": "H, KMgH at 1.4 Å, H₂ at 2.8 Å (the cut goes through a plane of H₂, and leaves it partly filled, with H)", "on_the_relaxed_bare_face": "each element's outermost atom lies at a depth of 0.0 Å for H, 1.0 Å for K and 1.4 Å for Mg", "hse06_gap_eV": 3.62, "r2scan_rvv10_gap_without_spin_orbit_coupling_eV": 3.22, "spin_orbit_coupling_included": false, "bare_ionisation_energy_eV": 5.89, "bare_electron_affinity_eV": 2.28}, "film": {"formula": "CdSnP2", "space_group": "I-42d", "lattice_lengths_A": [5.911, 5.911, 11.564], "face": "(110)", "cells_in_the_ending": 1, "outer_planes_before_relaxing": "CdSnP₂, CdSnP₂ at 2.1 Å", "on_the_relaxed_bare_face": "each element's outermost atom lies at a depth of 0.0 Å for P, 0.9 Å for Sn and 0.9 Å for Cd", "note": "The lattice lengths are the unstrained crystal's, and the bare levels the strained film's.", "hse06_gap_eV": 1.2, "r2scan_rvv10_gap_without_spin_orbit_coupling_eV": 0.82, "spin_orbit_coupling_included": true, "bare_ionisation_energy_eV": 5.5, "bare_electron_affinity_eV": 4.3}, "fit": "1 cell of CdSnP₂(110) on 2 of KMgH₃(110), with [1-11] along [1-11], in 44.7 Å² and 114 atoms; the film is strained by −2.8% and −4.9% in the plane and +3.0% along its normal", "values": {"valence_offset_eV": 1.99, "conduction_offset_eV": -0.43, "work_of_separation_J_per_m2": 1.02, "shortest_distance_across_A": 1.74, "interface_dipole_eV": 1.6, "alignment": "straddling (type I), with the lower conduction edge in CdSnP₂ and the higher valence edge in CdSnP₂"}, "standard_errors": {}, "definitions": {"valence_offset_eV": "The film's valence edge less the substrate's.", "conduction_offset_eV": "The film's conduction edge less the substrate's.", "work_of_separation_J_per_m2": "The energy to part the interface into two relaxed slabs, with the film still strained.", "shortest_distance_across_A": "The shortest distance between an atom of the substrate and one of the film.", "interface_dipole_eV": "How far joining raises the film's levels against the substrate's, from where a common vacuum level puts them."}, "search": ["the learned potential PET-MAD, with D3's dispersion, relaxed 32 placings, and has a work of separation of 1.05 J/m² for this one", "KMgH₃ ends, before relaxing and in one cell of its face, in H, KMgH at 1.4 Å, H₂ at 2.8 Å (the cut goes through a plane of H₂, and leaves it partly filled, with H)", "CdSnP₂ ends, before relaxing and in one cell of its face, in CdSnP₂, CdSnP₂ at 2.1 Å"], "other_endings": [], "bonding": "shortest distance across 1.74 Å (Sn–H, the film's atom first); contacts within 1.17 times their covalent radii and 0.7 Å of both atoms' shortest: Sn–H 2.2 per nm² at 1.74 Å, Cd–H 2.2 per nm² at 1.98 Å, P–Mg 2.2 per nm² at 2.62 Å, P–K 4.5 per nm² at 3.19–3.21 Å", "structure": {"cell_A": [[3.974, 5.619, 0.0], [-3.974, 5.619, 0.0], [0.0, 0.0, 56.0]], "symbols": "H K Mg H H H K Mg H H H K Mg H H H K Mg H H H K Mg H H H K Mg H H H K Mg H H H K Mg H H H K Mg H H H K Mg H H H K Mg H H H K Mg H H H K Mg H H H K Mg H H P Cd Sn P P Cd Sn P P Cd Sn P P Cd Sn P P Cd Sn P P Cd Sn P P Cd Sn P P Cd Sn P P Cd Sn P P Cd Sn P P Cd Sn P", "substrate_atoms": 70, "positions_from_the_learned_potential_A": [[1.99, 4.11, 6.66], [-0.0, 11.14, 7.69], [1.99, 2.91, 8.03], [-0.0, 2.63, 8.01], [-1.99, 6.94, 9.2], [1.98, 4.16, 9.44], [-0.0, 2.78, 10.74], [-1.99, 5.61, 10.7], [-0.0, 0.01, 10.72], [1.99, 4.21, 12.12], [-1.99, 7.02, 12.12], [0.0, 0.0, 13.52], [1.99, 2.81, 13.52], [0.0, 2.81, 13.52], [-1.99, 7.02, 14.93], [1.99, 4.21, 14.93], [0.0, 2.81, 16.33], [-1.99, 5.62, 16.33], [0.0, 0.0, 16.33], [1.99, 4.21, 17.74], [-1.99, 7.02, 17.74], [0.0, 0.0, 19.14], [1.99, 2.81, 19.14], [0.0, 2.81, 19.14], [-1.98, 7.03, 20.57], [1.99, 4.22, 20.54], [0.01, 2.81, 21.89], [-1.98, 5.62, 21.96], [0.01, 0.01, 21.95], [2.02, 4.24, 23.31], [-1.98, 6.98, 23.42], [3.91, 5.66, 24.71], [1.97, 2.86, 24.67], [0.01, 2.79, 24.46], [1.61, 4.11, 26.04], [-1.99, 4.11, 6.66], [-0.0, 5.52, 7.69], [-1.99, 2.91, 8.03], [-0.0, 8.25, 8.01], [1.98, 6.94, 9.2], [-1.99, 4.16, 9.44], [-0.0, 8.4, 10.74], [1.99, 5.61, 10.7], [-0.0, 5.62, 10.72], [-1.99, 4.21, 12.12], [1.99, 7.02, 12.12], [0.0, 5.62, 13.52], [-1.99, 2.81, 13.52], [0.0, 8.43, 13.52], [1.99, 7.02, 14.93], [-1.99, 4.21, 14.93], [0.0, 8.43, 16.33], [1.99, 5.62, 16.33], [0.0, 5.62, 16.33], [-1.99, 4.21, 17.74], [1.99, 7.02, 17.74], [0.0, 5.62, 19.14], [-1.99, 2.81, 19.14], [0.0, 8.43, 19.14], [1.98, 7.03, 20.55], [-1.99, 4.2, 20.58], [-0.01, 8.42, 21.93], [1.98, 5.61, 21.92], [-0.01, 5.62, 21.96], [-2.0, 4.27, 23.46], [1.97, 6.98, 23.35], [0.05, 5.64, 24.83], [2.02, 8.37, 24.67], [-0.0, 8.39, 24.6], [0.75, 9.93, 26.42], [2.68, 7.21, 49.34], [0.74, 8.51, 48.46], [0.59, 2.8, 48.51], [-1.33, 7.14, 49.01], [0.73, 4.54, 46.75], [2.65, 6.16, 46.95], [-1.28, 6.0, 46.78], [0.65, 10.23, 46.66], [-1.29, 7.34, 44.64], [0.67, 3.22, 44.56], [0.66, 8.85, 44.58], [2.62, 7.35, 44.62], [0.64, 10.2, 42.49], [-1.32, 6.08, 42.45], [2.65, 6.06, 42.45], [0.68, 4.57, 42.42], [2.67, 7.38, 40.33], [0.66, 8.89, 40.3], [0.66, 3.25, 40.3], [-1.34, 7.39, 40.26], [0.64, 4.58, 38.18], [2.65, 6.08, 38.14], [-1.33, 6.06, 38.14], [0.68, 10.19, 38.11], [-1.31, 7.38, 36.03], [0.66, 3.27, 35.99], [0.66, 8.87, 35.99], [2.63, 7.39, 35.95], [0.64, 10.2, 33.87], [-1.32, 6.08, 33.83], [2.65, 6.06, 33.84], [0.68, 4.57, 33.8], [2.68, 7.35, 31.68], [0.66, 8.82, 31.77], [0.67, 3.24, 31.69], [-1.35, 7.35, 31.64], [0.65, 4.59, 29.59], [2.62, 6.17, 29.35], [-1.39, 5.98, 29.53], [0.57, 10.19, 29.67], [-1.3, 7.17, 27.33], [0.68, 3.17, 27.49], [0.65, 8.72, 27.67], [2.6, 7.36, 27.07]], "relaxed_positions_A": [[1.99, 4.11, 6.66], [-0.0, 11.14, 7.69], [1.99, 2.91, 8.03], [-0.0, 2.63, 8.01], [-1.99, 6.94, 9.2], [1.98, 4.16, 9.44], [-0.0, 2.78, 10.74], [-1.99, 5.61, 10.7], [-0.0, 0.01, 10.72], [1.99, 4.21, 12.12], [-1.99, 7.02, 12.12], [0.0, 0.0, 13.52], [1.99, 2.81, 13.52], [0.0, 2.81, 13.52], [-1.99, 7.02, 14.93], [1.99, 4.21, 14.93], [0.0, 2.81, 16.33], [-1.99, 5.62, 16.33], [0.0, 0.0, 16.33], [1.99, 4.21, 17.74], [-1.99, 7.02, 17.74], [0.0, 0.0, 19.14], [1.99, 2.81, 19.14], [0.0, 2.81, 19.14], [-1.98, 7.03, 20.56], [1.99, 4.22, 20.53], [0.01, 2.81, 21.9], [-1.98, 5.62, 21.98], [0.01, 0.01, 21.95], [2.03, 4.23, 23.3], [-1.97, 6.98, 23.43], [3.91, 5.68, 24.73], [1.98, 2.87, 24.7], [0.01, 2.78, 24.45], [1.6, 4.13, 26.07], [-1.99, 4.11, 6.66], [-0.0, 5.52, 7.69], [-1.99, 2.91, 8.03], [-0.0, 8.25, 8.01], [1.98, 6.94, 9.2], [-1.99, 4.16, 9.44], [-0.0, 8.4, 10.74], [1.99, 5.61, 10.7], [-0.0, 5.62, 10.72], [-1.99, 4.21, 12.12], [1.99, 7.02, 12.12], [0.0, 5.62, 13.52], [-1.99, 2.81, 13.52], [0.0, 8.43, 13.52], [1.99, 7.02, 14.93], [-1.99, 4.21, 14.93], [0.0, 8.43, 16.33], [1.99, 5.62, 16.33], [0.0, 5.62, 16.33], [-1.99, 4.21, 17.74], [1.99, 7.02, 17.74], [0.0, 5.62, 19.14], [-1.99, 2.81, 19.14], [0.0, 8.43, 19.14], [1.98, 7.02, 20.54], [-1.99, 4.2, 20.58], [0.0, 8.42, 21.95], [1.98, 5.61, 21.93], [-0.01, 5.61, 21.95], [-2.0, 4.27, 23.48], [1.96, 6.98, 23.34], [0.04, 5.63, 24.85], [2.03, 8.36, 24.68], [0.01, 8.39, 24.63], [0.6, 9.95, 26.5], [2.7, 7.21, 49.37], [0.76, 8.51, 48.49], [0.61, 2.8, 48.54], [-1.31, 7.15, 49.04], [0.75, 4.54, 46.78], [2.67, 6.17, 46.98], [-1.26, 6.0, 46.81], [0.67, 10.23, 46.69], [-1.27, 7.35, 44.67], [0.69, 3.23, 44.59], [0.68, 8.86, 44.61], [2.64, 7.35, 44.65], [0.67, 10.2, 42.52], [-1.3, 6.09, 42.48], [2.67, 6.06, 42.48], [0.7, 4.57, 42.45], [2.69, 7.38, 40.36], [0.68, 8.9, 40.33], [0.68, 3.25, 40.33], [-1.32, 7.39, 40.29], [0.67, 4.58, 38.21], [2.67, 6.09, 38.17], [-1.31, 6.06, 38.17], [0.7, 10.19, 38.14], [-1.29, 7.38, 36.06], [0.68, 3.28, 36.02], [0.68, 8.87, 36.02], [2.65, 7.39, 35.98], [0.67, 10.2, 33.91], [-1.3, 6.09, 33.86], [2.67, 6.06, 33.87], [0.7, 4.57, 33.83], [2.7, 7.36, 31.7], [0.67, 8.82, 31.82], [0.69, 3.25, 31.72], [-1.34, 7.34, 31.64], [0.67, 4.61, 29.62], [2.63, 6.21, 29.35], [-1.4, 5.96, 29.54], [0.54, 10.18, 29.71], [-1.32, 7.14, 27.33], [0.69, 3.18, 27.55], [0.6, 8.71, 27.72], [2.58, 7.41, 27.06]], "largest_force_eV_per_A": 0.037}, "notes_on_the_results": {"warnings": ["KMgH₃'s bare levels, and so the dipole, are those of its partly filled plane, and may be far from a real surface's. So may the line-up, where the crystals hardly bond.", "The joined cell has rearranged, moving an atom of H in KMgH₃ by 1.4 Å, and another search could end elsewhere.", "The crystals have begun to react or mix, and the values include that. These atoms have lost at least half of their shortest bonds to their own crystal, and are bonded to the other: 1 H of KMgH₃ (from Mg to Sn)."]}, "run_times": ["structure search with the learned potential PET-MAD and D3 (114 atoms): 242 s on 16 vCPUs (AMD EPYC).", "r²SCAN+rVV10 potentials and edges of a bulk crystal in our DFT code, 2 runs (5 to 8 atoms): 7 to 12 s each on 16 vCPUs (AMD EPYC).", "HSE06 band edges of a bulk crystal in our DFT code, 2 runs (5 to 8 atoms): 4 to 9 s each on 16 vCPUs (AMD EPYC, Intel Xeon).", "r²SCAN+rVV10 relaxation of a slab in our DFT code, 3 runs (44 to 114 atoms): 50 to 340 s each on 16 vCPUs (Intel Xeon).", "r²SCAN+rVV10 single point of a slab in our DFT code, 3 runs (44 to 114 atoms): 52 to 184 s each on 16 vCPUs (Intel Xeon)."]}